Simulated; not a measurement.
{"title": "Diffusion of Ge through Pd₂Si, as an interstitial", "series": ["Ge in silicides, between the sites", "Guests in Pd₂Si, between the sites"], "method": "Plane-wave PAW DFT in our DFT code, in a neutral periodic cell of the ideal crystal, of fixed size, at 0 K, with no zero-point energy or spin–orbit coupling. The learned potential PET-OMat-S 1.0 proposed starting structures, and gives none of the values. r²SCAN relaxed them with quicker settings: a 2×2×2 k-mesh, a smearing of 0.2 eV, coarser grids, larger cores for a host's late metals, and plane waves that fade out around 390 eV. r²SCAN's energies are single points at those structures, on a 6×6×5 mesh (interpolated from a coarser one) with that cutoff at 390 eV and a search for lower electronic and magnetic states, and are extrapolated from a smearing of 0.1 eV to none. PBEsol, RPBE and optB86b-vdW gave single points on the coarse mesh, with spin only where r²SCAN has moments and with those structures stretched to each one's own lattice, and take r²SCAN's correction for the mesh.", "search": "The potential found 15 forms and tried 79 paths between them. r²SCAN then made 21 relaxations, screened the saddles that could matter by single points, and made 16 climbing-image elastic bands, from bent starts. No saddle's vibrations were calculated. The search lets the guest push out a host atom that stays near, but adds no other defect to the ideal crystal. This is diffusion through the perfect lattice, while in a real film grain boundaries are often much faster.", "definitions": "The migration barrier is the highest saddle of the lowest path found on which the guest can travel without end, over the defect's lowest form. The highest saddle over the guest's own element is the solution energy plus the barrier. The guest comes from diamond-cubic Ge. A relaxation volume is by how much the defect would swell the crystal at a fixed shape (which the bulk modulus also assumes), and directions are on the conventional cell's three axes.", "known_errors": "Interstitials' barriers in compounds haven't been checked against measurements. In tests, a final mesh 1.6 times as dense moved 9 barriers by 0.01 eV on average (0.4% of their size, and 0.03 eV at most), and 21 vacancies' formation energies by 0.03 eV on average (1.4% of their size, and 0.13 eV at most). Cells of twice the size moved 14 barriers by 0.09 eV on average (3.0% of their size, and 0.39 eV at most), and 12 vacancies' formation energies by 0.07 eV on average (2.3% of their size, and 0.29 eV at most). VASP in our DFT code's place moved 7 barriers by 0.01 eV on average (0.3% of their size, and 0.02 eV at most), and 4 vacancies' formation energies by 0.01 eV on average (0.3% of their size, and 0.02 eV at most). The search can miss a lower path or form. Of 53 routes that a test searched again, twice as hard and with other potentials, 4 ended with a saddle or a resting form over 0.1 eV lower, and 2 with one that much higher, by up to 23% of the barrier. ", "host": {"name": "Pd₂Si", "structure": "Fe₂P type", "space_group": "P-62m (189)", "r²SCAN lattice constants, Å": [6.468, 6.468, 3.505], "r²SCAN bulk modulus, GPa": 194, "supercell": "108 sites, at least 11.2 Å from their images", "formation energy, eV per atom": {"r²SCAN": -0.69, "PBEsol": -0.76, "RPBE": -0.66, "optB86b-vdW": -0.67}, "r²SCAN mean Bader charges, e": {"Pd": -0.39, "Si": 0.78}, "r²SCAN chemical potentials, in eV from the pure elements'": {"Pd-rich": {"Pd": 0.0, "Si": -2.08}, "Si-rich": {"Pd": -1.04, "Si": 0.0}}}, "values": {"migration barrier, eV": {"r²SCAN": 3.17, "PBEsol": 3.26, "RPBE": 2.89, "optB86b-vdW": 3.08}, "solution energy, eV": {"r²SCAN": 0.37, "PBEsol": 0.29, "RPBE": 0.23, "optB86b-vdW": 0.34}, "highest saddle over the guest's own element, eV": {"r²SCAN": 3.54, "PBEsol": 3.55, "RPBE": 3.12, "optB86b-vdW": 3.42}, "directions": "That barrier is for travel along [0 0 1] or any equivalent.", "migration barrier in all three dimensions (an upper bound), eV": {"r²SCAN": 3.71, "PBEsol": 3.97, "RPBE": 3.42, "optB86b-vdW": 3.77}, "agreement": "r²SCAN, PBEsol, RPBE and optB86b-vdW put the migration barrier from 2.89 to 3.26 eV, a spread of 12% of r²SCAN's value."}, "rates": {"about": "Each is log₁₀ of a rate in s⁻¹, as ν exp(−E/kT) with that functional's energy. ν is 4.6 THz, the frequency in a sine-shaped well of the limiting hop's r²SCAN height, length and mass. That leaves out the entropy and the number of equivalent hops, which can add two or more decades, and an error of 0.1 eV is 0.75 decades at 400 °C.", "one interstitial's passages over the highest saddle": {"100 °C": {"r²SCAN": -30.1, "PBEsol": -31.3, "RPBE": -26.3, "optB86b-vdW": -28.9}, "400 °C": {"r²SCAN": -11.1, "PBEsol": -11.7, "RPBE": -9.0, "optB86b-vdW": -10.4}, "800 °C": {"r²SCAN": -2.2, "PBEsol": -2.6, "RPBE": -0.9, "optB86b-vdW": -1.8}}}, "the lowest form, in r²SCAN": {"form": "The guest lies off the sites, 1.75 Å from the nearest. Empty or shared sites: Si (1.8 Å from the guest), Si (1.8 Å from the guest). An atom of Si (2.8 Å from the guest) lies off the sites, 2.36 Å from an atom of Pd. An atom of Si (2.8 Å from the guest) lies off the sites, 2.36 Å from an atom of Pd.", "guest's nearest atoms' distances, Å": {"Pd": [2.4, 2.4, 2.41, 2.85, 2.85, 2.85, 2.85, 2.85, 2.86], "Si": [2.82, 2.82]}, "guest's Bader charge, e": 0.37, "guest's Bader volume, Å³": 13.5, "guest's moment, μB": 0.0, "relaxation volume, Å³": 18.2, "atoms around the guest (x y z from it, Å)": "Pd 2.34 -0.53 0.00; Pd -0.71 2.30 0.00; Pd -1.64 -1.76 0.00; Si 0.00 0.00 2.82; Si 0.00 0.00 -2.82; Pd 0.76 -2.11 -1.75; Pd 0.76 -2.11 1.76; Pd 1.45 1.71 -1.76; Pd -2.21 0.40 -1.76; Pd 1.45 1.71 1.76; Pd -2.21 0.41 1.76"}, "the highest saddle, in r²SCAN": {"on a hop in which": "an atom of Si moves 3.76 Å, the guest moves 1.75 Å, an atom of Si moves 1.37 Å and an atom of Si moves 1.02 Å", "guest's nearest atoms' distances, Å": {"Pd": [2.44, 2.45, 2.57, 2.62, 2.67, 2.77, 2.82, 2.9, 3.14], "Si": [2.84]}, "guest's Bader charge, e": 0.39, "guest's Bader volume, Å³": 14.1, "guest's moment, μB": 0.0, "relaxation volume, Å³": 26.0, "atoms around the guest (x y z from it, Å)": "Pd -2.41 -0.36 -0.20; Pd 1.58 -1.86 -0.25; Pd 0.90 2.37 0.43; Pd -0.69 -1.98 1.57; Pd 2.09 0.31 1.62; Pd -1.49 1.65 1.65; Pd -0.68 -1.89 -1.99; Si 1.10 1.98 -1.71; Pd -1.35 1.71 -1.91; Pd 2.16 0.13 -2.28; Si 0.01 0.02 3.32"}, "path": {"about": "Energies here are r²SCAN's with the quicker settings, over form A, which is the lowest with the final ones. These hops can be repeated without end, and each round advances the guest by 3.51 Å along [0 0 1] on average.", "forms": {"A": {"energy, eV": 0.0, "form": "The guest lies off the sites, 1.75 Å from the nearest. Empty or shared sites: Si (1.8 Å from the guest), Si (1.8 Å from the guest). An atom of Si (2.8 Å from the guest) lies off the sites, 2.36 Å from an atom of Pd. An atom of Si (2.8 Å from the guest) lies off the sites, 2.36 Å from an atom of Pd."}, "B": {"energy, eV": 0.1, "form": "The guest is on a site of Si, 0.04 Å from its centre. Empty or shared site: Si (3.8 Å from the guest). An atom of Si (4.0 Å from the guest) lies off the sites, 2.33 Å from an atom of Pd. An atom of Si (4.0 Å from the guest) lies off the sites, 2.34 Å from an atom of Pd."}}, "hops": [{"from": "A", "to": "B", "in which": "an atom of Si moves 3.76 Å, the guest moves 1.75 Å, an atom of Si moves 1.37 Å and an atom of Si moves 1.02 Å", "top, eV": 3.11}, {"from": "B", "to": "A", "in which": "an atom of Si moves 3.76 Å, the guest moves 1.75 Å, an atom of Si moves 1.37 Å and an atom of Si moves 1.02 Å", "top, eV": 3.11}]}, "run_times": ["r²SCAN relaxation of the perfect supercell, in our DFT code (108 atoms): 83 s on 16 vCPUs (AMD EPYC).", "r²SCAN single points at the full cutoff, on the fine mesh with a search for lower electronic states, and on the coarse mesh, in our DFT code, 4 runs (108 to 109 atoms): 28 to 33 s each on one H100.", "single points in PBEsol, RPBE, optB86b-vdW, in our DFT code, 2 runs (108 to 109 atoms): 11 to 25 s each on one H100.", "relaxations of a reference crystal or molecule in each functional, in our DFT code, 8 runs (1 to 9 atoms): 5 to 43 s each on 8 vCPUs (AMD EPYC, Intel Xeon).", "a search for forms and paths with the learned potential PET-OMat-S 1.0, which only proposes structures, 2 runs (109 atoms): 1,774 to 2,224 s each on 8 vCPUs (AMD EPYC).", "a stretch of the search for the lowest path, which is many r²SCAN relaxations and elastic bands, in our DFT code (109 atoms): 496 s on one H100."]}